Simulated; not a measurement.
{"property": "ideal shear strength", "host": "ZrS2", "host_structure": "1T", "load": "shear on (0 0 0 1) along [1 -1 0 0]", "series": ["Ideal strengths of 1T-ZrS2", "The ideal strength of 1T crystals in shear on (0 0 0 1) along [1 -1 0 0]"], "definition": "The crystal's (0 0 0 1) planes, whose normal is z, are sheared evenly towards [1 -1 0 0], which is x, with its atoms and the other five stresses relaxed. The ideal strength is the first peak of the true stress against the engineering strain, along a path that keeps the cell's periodicity and the symmetry that the load leaves. It is an upper bound for a crystal with no defects, and real ones usually fail far below it.", "method": "r²SCAN+rVV10, rev-vdW-DF2 and optB88-vdW each relaxed the crystal and followed its own path, in VASP 6.6.1 (a patched build), in a cell of 3 atoms with 1,944 k-points and Gaussian smearing of 0.1 eV. All values are from plane waves to 600 eV and the PAW datasets Zr_sv_GW and S_h. Stresses were corrected for the basis's Pulay stress. An optimiser of ours relaxed whatever the load's symmetry leaves free, until what was left should change the stress by about 1% or 0.02 GPa, though a point, even the peak, can be some 6% high where the crystal is about to give way. The highest point was then nudged, within that symmetry, and relaxed again more tightly. A fall of under 2% or 0.03 GPa isn't counted as a peak. The peak is the highest calculated point, so its strain can be off by half a step, and its stress can be about 2% low. The runs had no spin. r²SCAN+rVV10's path was tested near its highest stress, and further back if it was unstable there. The test took the phonons by finite displacements (Phonopy), at the 12 wavevectors of a supercell of 36 atoms with 24 k-points, and long waves in every direction from the elastic constants under that stress. It misses instabilities at other wavevectors, and any that has healed by that strain. Wavevectors are in the conventional cell's reciprocal vectors. Gaps are those on the k-mesh. There is no spin–orbit coupling, zero-point motion or temperature.", "known_errors": "On the cases calculated so far, the main method missed its check against published measurements, most of them taken from abstracts or at second hand: a crystal's lowest limit in shear differed from the stress at an indenter's first pop-in by 38% (1.9 GPa) at the median of 22 crystals, and was the higher in 12, and the order was right in 83% of the pairs whose measurements differ by over 30%. In a sample of cases, a finer k-mesh with less smearing moved most peaks by under 1%, but several metals' by up to 7%. Where a curve pauses, the mesh can also decide whether that pause counts as the first peak, and so change the value severalfold. Single points in a second code, our DFT code, on the same structures gave most peak stresses within 2%, and all over 1 GPa within 6%. ", "peak_stress_GPa": {"r2SCAN+rVV10": 0.44, "rev-vdW-DF2": 0.5}, "strain_at_the_peak_percent": {"r2SCAN+rVV10": 8.8, "rev-vdW-DF2": 8.8, "optB88-vdW": 8.8}, "how_the_path_ends": {"r2SCAN+rVV10, rev-vdW-DF2 and optB88-vdW": "The stress passes through a smooth peak."}, "earlier_instability": "In r²SCAN+rVV10 no tested phonon or long wave is clearly unstable at a strain of 8.8%, where the stress is 100% of its highest.", "peak_stress_over_modulus_under_this_load_r2SCAN+rVV10": 0.044, "unstrained_crystal": {"space_group": "P-3m1 (164)", "conventional_cell_to_which_the_indices_refer": {"r2SCAN+rVV10": {"a_ang": 3.676, "c_ang": 5.857, "gamma": 120.0}, "rev-vdW-DF2": {"a_ang": 3.656, "c_ang": 5.821, "gamma": 120.0}, "optB88-vdW": {"a_ang": 3.678, "c_ang": 5.863, "gamma": 120.0}}, "modulus_under_this_load_from_the_elastic_constants_r2SCAN+rVV10_GPa": 10.0, "the_same_from_a_parabola_through_the_path's_first_three_points_r2SCAN+rVV10_GPa": 10.0, "structure_r2SCAN+rVV10": {"cell_ang": [[3.183, 1.838, 0.0], [-3.183, 1.838, 0.0], [0.0, 0.0, 5.857]], "atoms_ang": ["Zr 0.000 0.000 0.000", "S -1.061 1.838 1.442", "S 1.061 1.838 4.415"]}}, "path_r2SCAN+rVV10": {"columns": ["strain_percent", "stress_GPa", "energy_meV_per_atom", "volume_change_percent", "strain_along_z_percent", "the_Zr–S_bond_that_stretches_most_ang", "space_between_layers_ang", "gap_eV"], "rows": ["0.0 | 0.0 | 0.0 | 0.0 | 0.0 | 2.566 | 2.973 | 1.17", "1.4 | 0.13 | 0.1 | 0.0 | 0.0 | 2.566 | 2.975 | 1.16", "3.5 | 0.28 | 0.8 | 0.2 | 0.2 | 2.566 | 2.986 | 1.15", "7.0 | 0.42 | 2.6 | 0.8 | 0.7 | 2.566 | 3.018 | 1.13", "8.8 | 0.44 | 3.7 | 1.1 | 1.1 | 2.566 | 3.038 | 1.11", "10.5 | 0.44 | 4.8 | 1.4 | 1.4 | 2.566 | 3.057 | 1.1", "14.0 | 0.35 | 6.7 | 2.1 | 2.0 | 2.565 | 3.093 | 1.08"]}, "tests_of_stability_r2SCAN+rVV10": {"columns": ["strain_percent", "lowest_phonon", "stiffness_of_the_softest_long_wave_GPa"], "rows": ["8.8 | 1.64 THz at q = (0.667, -0.333, 0) | 0.3"]}, "path_rev-vdW-DF2_strain_percent_and_stress_GPa": "0.0 0.0; 1.4 0.14; 3.5 0.3; 7.0 0.47; 8.8 0.5; 10.5 0.49; 14.0 0.41", "path_optB88-vdW_strain_percent_and_stress_GPa": "0.0 0.0; 1.4 0.12; 3.5 0.27; 7.0 0.42; 8.8 0.45; 9.4 0.44; 10.5 0.44; 14.0 0.37", "at_the_highest_stress_r2SCAN+rVV10": {"space_group": "C2/m (12)", "stresses_xx_yy_zz_yz_xz_xy_GPa_tension_positive": [0.0, 0.0, 0.0, 0.0, 0.44, 0.0], "bonds_in_the_cell_with_their_lengths_unstrained_and_here_ang": ["6 Zr–S: 2.57 to 2.57"], "structure": {"cell_ang": [[3.178, 1.841, 0.0], [-3.178, 1.841, 0.0], [0.513, 0.0, 5.92]], "atoms_ang": ["Zr 0.000 0.000 0.000", "S -1.055 1.841 1.441", "S 1.567 1.841 4.479"]}}, "run_times": ["r²SCAN+rVV10 relaxation of the crystal, in VASP (3 atoms): 359 s on 16 vCPUs (AMD EPYC).", "r²SCAN+rVV10 relaxations along the path, in VASP, 2 runs (3 atoms): 349 to 1,249 s each on 16 vCPUs (AMD EPYC, Intel Xeon).", "r²SCAN+rVV10 phonons and stiffness of the unstrained crystal, in VASP (24 atoms): 1,166 s on 32 vCPUs (AMD EPYC).", "r²SCAN+rVV10 phonons and stiffness of the strained crystal, in VASP (36 atoms): 3,859 s on 32 vCPUs (Intel Xeon).", "rev-vdW-DF2 relaxation of the crystal, in VASP (3 atoms): 169 s on 16 vCPUs (AMD EPYC).", "rev-vdW-DF2 relaxations along the path, in VASP (3 atoms): 656 s on 16 vCPUs (Intel Xeon).", "optB88-vdW relaxation of the crystal, in VASP (3 atoms): 114 s on 16 vCPUs (AMD EPYC).", "optB88-vdW relaxations along the path, in VASP (3 atoms): 1,183 s on 16 vCPUs (AMD EPYC)."]}